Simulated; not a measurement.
{"series": "Selective deposition: AlH₃(NMe₃) [trihydrido(trimethylamine)aluminium] on a layer of each inhibitor on bare Cu(111)", "what_changes": "the inhibitor", "about": "These values are gathered from the members' own records, and the series may have further members that aren't given here. A pair of members is compared in the methods that have both. The methods disagree on it if two put it in opposite orders, each by more than any stated margin, and it's otherwise too close to tell if one is within that margin. Signs are counted likewise. A percentage is null where the mean size is within the margin. Agreement between methods doesn't show that they're right.", "quantities": [{"quantity": "the whole precursor's adsorption energy on the full layer, in eV", "methods_and_checks": ["Plane-wave PAW DFT on slabs in the DFT code. Learned potentials proposed the structures, r²SCAN+rVV10 converged them, and any other method is a single point on those. Energies have no zero-point terms. Each member has the fastest of its searched reactions, by transition-state theory at 250 °C and 10 Pa, so the sort can change along the series. A product can fall back until its by-product leaves, or until a further step uses it up, which is assumed to take a second. An H atom that splits off an arriving molecule on a metal is assumed not to return. The layer is one packing in a small periodic cell, on an ideal slab, and a missing molecule repeats in every cell. A real layer has a range of gaps, and boundaries and dirt, and can spread aside to make room. A co-reactant can also change it, as by hydrolysing a silane's remaining ligands. So these numbers don't say whether a real film grows. No barrier in a layer has been checked against a measurement. Forty cases on layers were searched again, from another seed and with twice the effort. In r²SCAN+rVV10, 76 bound states moved by 0.06 eV on average (5% of the binding), and three were lower by 0.2 to 0.9 eV. 126 reactions' tops moved by 0.15 eV (13% of their mean distance from the gas's level): 12 were lower by 0.2 to 1.3 eV, and 14 higher by 0.2 to 1.0. So the fastest rate at 250 °C moved over a hundredfold on 17 of 75 faces. Both searches share their potentials and their rules for sites, and can miss the same path. These are calculated steps on ideal slabs, and no forecast of whether or where a film grows, even where the methods agree. A rule that we built on such steps called 22 of 50 published cases of selective deposition rightly (44%), where always saying “no selectivity” gets 25."], "members": [{"member": "BuSH [butanethiol]", "r²SCAN+rVV10": -0.25, "rev-vdW-DF2": -0.26, "optB88-vdW": -0.4}]}, {"quantity": "the energy of the fastest reaction's top on the full layer, from the reactants, in eV"}, {"quantity": "the whole precursor's adsorption energy on the layer with one molecule missing, in eV", "methods_and_checks": ["Plane-wave PAW DFT on slabs in the DFT code. Learned potentials proposed the structures, r²SCAN+rVV10 converged them, and any other method is a single point on those. Energies have no zero-point terms. Each member has the fastest of its searched reactions, by transition-state theory at 250 °C and 10 Pa, so the sort can change along the series. A product can fall back until its by-product leaves, or until a further step uses it up, which is assumed to take a second. An H atom that splits off an arriving molecule on a metal is assumed not to return. The layer is one packing in a small periodic cell, on an ideal slab, and a missing molecule repeats in every cell. A real layer has a range of gaps, and boundaries and dirt, and can spread aside to make room. A co-reactant can also change it, as by hydrolysing a silane's remaining ligands. So these numbers don't say whether a real film grows. No barrier in a layer has been checked against a measurement. Forty cases on layers were searched again, from another seed and with twice the effort. In r²SCAN+rVV10, 76 bound states moved by 0.06 eV on average (5% of the binding), and three were lower by 0.2 to 0.9 eV. 126 reactions' tops moved by 0.15 eV (13% of their mean distance from the gas's level): 12 were lower by 0.2 to 1.3 eV, and 14 higher by 0.2 to 1.0. So the fastest rate at 250 °C moved over a hundredfold on 17 of 75 faces. Both searches share their potentials and their rules for sites, and can miss the same path. These are calculated steps on ideal slabs, and no forecast of whether or where a film grows, even where the methods agree. A rule that we built on such steps called 22 of 50 published cases of selective deposition rightly (44%), where always saying “no selectivity” gets 25."], "members": [{"member": "BuSH [butanethiol]", "note": "It binds more strongly beyond a barrier to its entry.", "r²SCAN+rVV10": -0.4, "rev-vdW-DF2": -0.35, "optB88-vdW": -0.56}]}, {"quantity": "the energy of the fastest reaction's top on the layer with one molecule missing, from the reactants, in eV"}]}